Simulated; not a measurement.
{"material": "C2/c Nb₂O₅(100) on Immm CsO(011)", "family": "junctions of semiconductors and insulators", "design": {"substrate": "CsO", "film": "Nb2O5", "fit": 1}, "method": "One abrupt interface between two stoichiometric slabs in vacuum, at 0 K, with the film strained to the substrate. Indices are on the axes of each space group's standard setting. Each crystal was relaxed beforehand in r²SCAN+rVV10 in VASP. The learned potential PET-MAD ranked its faces and endings, and with D3 chose the arrangement, and but for magnetic metals and some other magnets set the film's thinning and inner displacements and each slab's far face, which DFT holds as they are. r²SCAN+rVV10 in our DFT code (PAW, 480 eV, dipole correction) relaxed up to 6 Å on each side of the interface, and the same atoms of each slab alone, for up to three pairs of endings. The values are those of the pair with the highest work of separation less the cost of its two cuts, which is the potential's less what the bare slabs gain in DFT. Band edges are those of the unstrained bulk crystals in HSE06, plus any spin–orbit shift from r²SCAN in VASP, lined up by the atoms' potentials in each slab's middle, and followed to the interface along any field there.", "check_against_measurements": {"summary": "The valence offsets were compared with published measurements on 103 pairs, whatever face was measured, and the conduction offsets on 40, many of them derived from measured gaps. They were 0.91 and 0.93 eV off (root mean square). Half of the valence offsets were within 0.38 eV, but 19 missed by over 1 eV, and the worst by 3.9 eV. Sorted afterwards, those with a face that is said to be made neutral by a partly filled plane, or with a warning of a field, did no better than predicting no change, and those with a gap of over 6 eV were about 1.2 eV off. The work and the dipole are unchecked. About a fifth of the library was added after this comparison: most of its magnets, ordered alloys and semimetals, every crystal of over 24 atoms, and those with Pr, Nd or a noble gas.", "properties": {"valence offset": {"bar": "missed, with a mean error in a change of 0.92 eV, against a bar of 0.35 and 1.76 for predicting no change", "least_change_taken_as_resolved": "0.95 eV"}, "conduction offset": {"bar": "missed, with a mean error in a change of 0.70 eV, against a bar of 0.35 and 1.42 for predicting no change", "least_change_taken_as_resolved": "0.95 eV"}}}, "known_limit": "Our DFT code often warns that a k-mesh, which is shifted off Γ, lacks the crystal's symmetry. For 107 bulk crystals with that warning, the HSE06 gaps were within 0.1 eV of VASP's. Its effect on the slabs is untested.", "warnings": ["Nothing tests how far the two crystals would react in time, or whether this interface could be grown. Other faces, endings or oxygen contents can give very different values."], "caution": "Some of these results are doubtful; see the notes after them.", "substrate": {"formula": "CsO", "space_group": "Immm", "lattice_lengths_A": [4.281, 6.384, 7.485], "face": "(011)", "cells_in_the_ending": 1, "outer_planes_before_relaxing": "Cs, O at 0.6 Å, O at 1.8 Å, Cs at 2.4 Å", "on_the_relaxed_bare_face": "each element's outermost atom lies at a depth of 0.0 Å for Cs and 0.7 Å for O", "hse06_gap_eV": 3.23, "r2scan_rvv10_gap_without_spin_orbit_coupling_eV": 2.08, "spin_orbit_coupling_included": true, "bare_ionisation_energy_eV": 2.47, "bare_electron_affinity_eV": -0.76}, "film": {"formula": "Nb2O5", "space_group": "C2/c", "lattice_lengths_A": [12.77, 4.868, 5.545], "face": "(100)", "cells_in_the_ending": 1, "outer_planes_before_relaxing": "O₂, Nb₂ at 0.8 Å, O₂ at 1.2 Å, O₂ at 2.5 Å", "on_the_relaxed_bare_face": "each element's outermost atom lies at a depth of 0.0 Å for O and 0.8 Å for Nb", "note": "The lattice lengths are the unstrained crystal's, and the bare levels the strained film's.", "hse06_gap_eV": 4.11, "r2scan_rvv10_gap_without_spin_orbit_coupling_eV": 3.09, "spin_orbit_coupling_included": true, "bare_ionisation_energy_eV": 8.83, "bare_electron_affinity_eV": 4.73}, "fit": "4 cells of Nb₂O₅(100) on 5 of CsO(011), with [010] along [01-1], in 105.3 Å² and 248 atoms; the film is strained by +1.0% and −3.5% in the plane and +0.9% along its normal", "values": {"valence_offset_eV": -3.33, "conduction_offset_eV": -2.45, "work_of_separation_J_per_m2": 0.45, "shortest_distance_across_A": 3.1, "interface_dipole_eV": 3.04, "alignment": "staggered (type II), with the lower conduction edge in Nb₂O₅ and the higher valence edge in CsO"}, "standard_errors": {"valence_offset_eV": 0.2, "conduction_offset_eV": 0.2, "interface_dipole_eV": 0.2}, "definitions": {"valence_offset_eV": "The film's valence edge less the substrate's.", "conduction_offset_eV": "The film's conduction edge less the substrate's.", "work_of_separation_J_per_m2": "The energy to part the interface into two relaxed slabs, with the film still strained.", "shortest_distance_across_A": "The shortest distance between an atom of the substrate and one of the film.", "interface_dipole_eV": "How far joining raises the film's levels against the substrate's, from where a common vacuum level puts them.", "standard_errors": "Rough allowances for tied endings, a field in a slab, charge in r²SCAN's bands or a semimetal's gap on the k-mesh. They aren't statistical, and leave out the method's own error."}, "search": ["the learned potential PET-MAD, with D3's dispersion, relaxed 32 placings, and has a work of separation of 0.79 J/m² for this one", "CsO ends, before relaxing and in one cell of its face, in Cs, O at 0.6 Å, O at 1.8 Å, Cs at 2.4 Å", "Nb₂O₅ ends, before relaxing and in one cell of its face, in O₂, Nb₂ at 0.8 Å, O₂ at 1.2 Å, O₂ at 2.5 Å"], "other_endings": [], "bonding": "shortest distance across 3.10 Å (O–Cs, the film's atom first); contacts within 1.17 times their covalent radii and 0.7 Å of both atoms' shortest: O–Cs 10.4 per nm² at 3.10–3.51 Å, Nb–Cs 2.8 per nm² at 3.57–3.83 Å", "structure": {"cell_A": [[0.0, 9.837, 0.0], [-10.702, -4.919, 0.0], [0.0, 0.0, 51.2]], "symbols": "Cs O O Cs Cs O O Cs Cs O O Cs Cs O O Cs Cs O O Cs Cs O O Cs Cs O O Cs Cs O O Cs Cs O O Cs Cs O O Cs Cs O O Cs Cs O O Cs Cs O O Cs Cs O O Cs Cs O O Cs Cs O O Cs Cs O O Cs Cs O O Cs Cs O O Cs Cs O O Cs O O Nb Nb O O O O O O Nb Nb O O O O Nb Nb O O O O O O Nb Nb O O O O Nb Nb O O O O O O Nb Nb O O O O Nb Nb O O O O O O Nb Nb O O O O Nb Nb O O O O O O Nb Nb O O O O Nb Nb O O O O O O Nb Nb O O O O Nb Nb O O O O O O Nb Nb O O O O Nb Nb O O O O O O Nb Nb O O O O Nb Nb O O O O O O Nb Nb O O O O Nb Nb O O O O O O Nb Nb O O O O Nb Nb O O O O O O Nb Nb O O O O Nb Nb O O O O O O Nb Nb O O", "substrate_atoms": 80, "positions_from_the_learned_potential_A": [[-8.58, 1.58, 6.84], [-8.58, 4.65, 7.57], [-6.44, 0.74, 8.68], [-6.43, 3.76, 9.32], [-6.42, 0.9, 11.79], [-6.42, 3.91, 12.42], [-6.42, 4.89, 13.57], [-8.56, 2.98, 14.2], [-8.56, 0.12, 16.64], [-8.56, 3.13, 17.28], [-8.56, 4.11, 18.43], [-6.42, 2.21, 19.06], [-8.44, 4.3, 21.62], [-6.38, 2.25, 22.02], [-6.39, 3.1, 23.19], [-8.62, 1.44, 24.15], [-4.3, 1.58, 6.84], [-4.3, 4.65, 7.57], [-2.16, 0.74, 8.68], [-2.15, 3.76, 9.32], [-2.14, 0.9, 11.79], [-2.14, 3.91, 12.42], [-2.14, 4.89, 13.57], [-4.28, 2.98, 14.2], [-4.28, 0.12, 16.64], [-4.28, 3.13, 17.28], [-4.28, 4.11, 18.43], [-2.14, 2.21, 19.06], [-4.25, 4.28, 21.76], [-2.12, 2.26, 22.02], [-2.1, 3.1, 23.21], [-4.26, 1.31, 24.29], [-6.44, 6.5, 6.84], [-6.44, -0.27, 7.57], [-4.3, 5.66, 8.68], [-4.29, -1.16, 9.32], [-4.28, 5.82, 11.79], [-4.28, -1.01, 12.42], [-4.28, -0.03, 13.57], [-6.42, -1.94, 14.2], [-6.42, 5.04, 16.64], [-6.42, -1.78, 17.28], [-6.42, -0.81, 18.43], [-4.28, 7.12, 19.06], [-6.42, -0.63, 21.5], [-4.25, 7.27, 22.15], [-4.24, -1.48, 23.14], [-6.36, 6.78, 24.28], [-0.02, 1.58, 6.84], [-0.02, 4.65, 7.57], [-8.58, 5.66, 8.68], [-8.57, -1.16, 9.32], [-8.56, 5.82, 11.79], [-8.56, -1.01, 12.42], [-8.56, -0.03, 13.57], [0.0, 2.98, 14.2], [-0.0, 0.12, 16.64], [0.0, 3.13, 17.28], [-0.0, 4.11, 18.43], [-8.56, -2.71, 19.06], [-0.05, 4.28, 21.63], [-8.54, -2.57, 22.1], [-8.56, -1.55, 23.15], [-10.56, -3.52, 24.18], [-2.16, 6.5, 6.84], [-2.16, -0.27, 7.57], [-0.02, 5.66, 8.68], [-0.01, 8.68, 9.32], [-0.0, 5.82, 11.79], [0.0, 8.83, 12.42], [-0.0, 9.81, 13.57], [-2.14, 7.9, 14.2], [-2.14, 5.04, 16.64], [-2.14, 8.05, 17.28], [-2.14, -0.81, 18.43], [0.0, 7.12, 19.06], [-2.1, -0.61, 21.5], [-10.67, 2.36, 22.06], [-10.64, 3.37, 23.12], [-2.11, 6.75, 24.25], [-8.83, 4.66, 44.35], [-0.8, 4.29, 44.36], [-10.3, -4.24, 43.55], [-2.26, 3.38, 43.55], [-1.17, 1.82, 43.62], [-9.19, -2.7, 43.63], [-2.17, 3.93, 41.75], [-10.19, 5.04, 41.75], [-0.22, 2.35, 40.4], [-8.25, -3.21, 40.4], [-1.7, 3.3, 40.01], [-9.73, -4.17, 40.01], [-8.88, -0.81, 39.2], [-0.85, -0.06, 39.19], [-1.84, 2.4, 38.08], [-9.87, -3.26, 38.09], [-9.02, -1.72, 37.27], [-0.99, 0.84, 37.26], [-10.47, -0.72, 36.88], [-2.47, -0.12, 36.88], [-0.54, 1.53, 35.53], [-8.58, -2.38, 35.53], [-9.36, 4.78, 34.18], [-1.31, 4.18, 34.18], [-0.11, 0.86, 33.79], [-2.78, 3.22, 33.8], [-1.93, 1.65, 32.97], [-9.96, -2.52, 32.97], [-0.24, -0.05, 31.84], [-2.92, 4.11, 31.86], [-2.09, 0.77, 31.09], [-10.12, -1.62, 31.09], [-8.91, -3.21, 30.64], [-0.88, 2.35, 30.65], [-9.65, -0.96, 29.31], [-1.63, 0.13, 29.29], [-2.64, 2.2, 27.34], [-10.66, -3.09, 27.38], [-9.52, -1.53, 27.55], [-1.51, 0.67, 27.53], [-0.34, 4.3, 26.71], [-8.35, 4.71, 26.68], [-3.48, 4.66, 44.35], [-6.15, -0.63, 44.36], [-4.94, 5.6, 43.55], [-7.61, -1.53, 43.55], [-6.52, 6.74, 43.62], [-3.84, 7.14, 43.63], [-7.52, -0.98, 41.75], [-4.84, 5.04, 41.75], [-5.58, 7.27, 40.4], [-2.9, 6.62, 40.4], [-7.05, -1.62, 40.01], [-4.38, 5.67, 40.01], [-3.53, -0.81, 39.2], [-6.21, 4.86, 39.19], [-7.2, -2.52, 38.08], [-4.52, 6.58, 38.09], [-3.67, 8.12, 37.27], [-6.35, 5.76, 37.26], [-5.12, -0.72, 36.88], [-7.82, 4.8, 36.88], [-5.89, 6.44, 35.53], [-3.23, 7.46, 35.53], [-4.01, 4.78, 34.18], [-6.66, -0.74, 34.18], [-5.46, 5.78, 33.79], [-8.14, -1.7, 33.8], [-7.28, -3.26, 32.97], [-4.6, 7.32, 32.97], [-5.59, 4.87, 31.85], [-8.27, -0.81, 31.85], [-7.45, 5.69, 31.1], [-4.77, -1.63, 31.08], [-3.56, 6.63, 30.64], [-6.23, -2.57, 30.64], [-4.31, -0.97, 29.28], [-6.95, 5.0, 29.33], [-7.98, -2.71, 27.53], [-5.31, 6.76, 27.37], [-4.17, -1.55, 27.53], [-6.86, 5.57, 27.58], [-5.69, -0.6, 26.65], [-3.0, 4.71, 26.72], [-8.83, -0.26, 44.35], [-0.8, 9.21, 44.36], [-10.3, 0.68, 43.55], [-2.26, 8.3, 43.55], [-1.17, 6.74, 43.62], [-9.19, 2.22, 43.63], [-2.17, -0.98, 41.75], [-10.19, 0.12, 41.75], [-0.22, 7.27, 40.4], [-8.25, 1.7, 40.4], [-1.7, 8.22, 40.01], [-9.73, 0.75, 40.01], [-8.88, 4.11, 39.2], [-0.85, 4.86, 39.19], [-1.84, 7.32, 38.08], [-9.87, 1.66, 38.09], [-9.02, 3.2, 37.27], [-0.99, 5.76, 37.26], [-10.47, 4.2, 36.88], [-2.47, 4.8, 36.88], [-0.54, 6.44, 35.53], [-8.58, 2.54, 35.53], [-9.36, -0.14, 34.18], [-1.31, 9.09, 34.18], [-0.11, 5.78, 33.79], [-2.78, 8.14, 33.8], [-1.93, 6.57, 32.97], [-9.96, 2.4, 32.97], [-0.24, 4.87, 31.86], [-2.91, -0.81, 31.84], [-2.1, 5.69, 31.1], [-10.12, 3.29, 31.07], [-8.91, 1.71, 30.64], [-0.88, 7.27, 30.64], [-9.63, 3.93, 29.28], [-1.59, 5.0, 29.35], [-2.63, 7.13, 27.5], [-10.65, 1.83, 27.44], [-9.53, 3.39, 27.51], [-1.48, 5.57, 27.6], [-0.32, 9.21, 26.66], [-8.36, -0.28, 26.69], [-3.48, -0.26, 44.35], [-6.15, 4.29, 44.36], [-4.94, 0.68, 43.55], [-7.61, 3.38, 43.55], [-6.52, 1.82, 43.62], [-3.84, 2.22, 43.63], [-7.52, 3.93, 41.75], [-4.84, 0.12, 41.75], [-5.58, 2.35, 40.4], [-2.9, 1.7, 40.4], [-7.05, 3.3, 40.01], [-4.38, 0.75, 40.01], [-3.53, 4.11, 39.2], [-6.21, -0.06, 39.19], [-7.2, 2.4, 38.08], [-4.52, 1.66, 38.09], [-3.67, 3.2, 37.27], [-6.35, 0.84, 37.26], [-5.12, 4.2, 36.88], [-7.82, -0.12, 36.88], [-5.89, 1.53, 35.53], [-3.23, 2.54, 35.53], [-4.01, -0.14, 34.18], [-6.66, 4.18, 34.18], [-5.46, 0.86, 33.79], [-8.14, 3.22, 33.8], [-7.28, 1.65, 32.97], [-4.6, 2.4, 32.97], [-5.59, -0.05, 31.85], [-8.27, 4.11, 31.85], [-7.44, 0.77, 31.09], [-4.77, 3.29, 31.09], [-3.56, 1.71, 30.65], [-6.23, 2.35, 30.64], [-4.27, 3.95, 29.31], [-6.98, 0.12, 29.3], [-7.98, 2.2, 27.31], [-5.3, 1.83, 27.48], [-4.17, 3.41, 27.55], [-6.83, 0.67, 27.54], [-5.67, 4.28, 26.72], [-2.99, -0.28, 26.64]], "relaxed_positions_A": [[-8.58, 1.58, 6.84], [-8.58, 4.65, 7.57], [-6.44, 0.74, 8.68], [-6.43, 3.76, 9.32], [-6.42, 0.9, 11.79], [-6.42, 3.91, 12.42], [-6.42, 4.89, 13.57], [-8.56, 2.98, 14.2], [-8.56, 0.12, 16.64], [-8.56, 3.13, 17.28], [-8.56, 4.11, 18.43], [-6.42, 2.21, 19.06], [-8.48, 4.26, 21.57], [-6.4, 2.25, 22.11], [-6.4, 3.17, 23.22], [-8.61, 1.4, 24.07], [-4.3, 1.58, 6.84], [-4.3, 4.65, 7.57], [-2.16, 0.74, 8.68], [-2.15, 3.76, 9.32], [-2.14, 0.9, 11.79], [-2.14, 3.91, 12.42], [-2.14, 4.89, 13.57], [-4.28, 2.98, 14.2], [-4.28, 0.12, 16.64], [-4.28, 3.13, 17.28], [-4.28, 4.11, 18.43], [-2.14, 2.21, 19.06], [-4.26, 4.23, 21.66], [-2.12, 2.25, 22.12], [-2.12, 3.18, 23.23], [-4.27, 1.31, 24.19], [-6.44, 6.5, 6.84], [-6.44, -0.27, 7.57], [-4.3, 5.66, 8.68], [-4.29, -1.16, 9.32], [-4.28, 5.82, 11.79], [-4.28, -1.01, 12.42], [-4.28, -0.03, 13.57], [-6.42, -1.94, 14.2], [-6.42, 5.04, 16.64], [-6.42, -1.78, 17.28], [-6.42, -0.81, 18.43], [-4.28, 7.12, 19.06], [-6.4, -0.66, 21.51], [-4.26, 7.23, 22.2], [-4.25, -1.54, 23.21], [-6.39, 6.56, 24.15], [-0.02, 1.58, 6.84], [-0.02, 4.65, 7.57], [-8.58, 5.66, 8.68], [-8.57, -1.16, 9.32], [-8.56, 5.82, 11.79], [-8.56, -1.01, 12.42], [-8.56, -0.03, 13.57], [0.0, 2.98, 14.2], [0.0, 0.12, 16.64], [0.0, 3.13, 17.28], [0.0, 4.11, 18.43], [-8.56, -2.71, 19.06], [-0.03, 4.24, 21.57], [-8.54, -2.6, 22.14], [-8.56, -1.57, 23.18], [-10.61, -3.53, 24.1], [-2.16, 6.5, 6.84], [-2.16, -0.27, 7.57], [-0.02, 5.66, 8.68], [-0.01, 8.68, 9.32], [0.0, 5.82, 11.79], [0.0, 8.83, 12.42], [0.0, 9.81, 13.57], [-2.14, 7.9, 14.2], [-2.14, 5.04, 16.64], [-2.14, 8.05, 17.28], [-2.14, -0.81, 18.43], [0.0, 7.12, 19.06], [-2.12, -0.65, 21.5], [-10.68, 2.33, 22.11], [-10.66, 3.35, 23.15], [-2.11, 6.55, 24.12], [-8.85, 4.66, 44.35], [-0.82, 4.3, 44.35], [-10.32, -4.23, 43.54], [-2.28, 3.39, 43.55], [-1.2, 1.82, 43.62], [-9.22, -2.7, 43.62], [-2.19, 3.94, 41.75], [-10.22, 5.05, 41.74], [-0.25, 2.36, 40.4], [-8.27, -3.21, 40.39], [-1.72, 3.31, 40.0], [-9.75, -4.16, 40.0], [-8.91, -0.8, 39.19], [-0.88, -0.05, 39.19], [-1.87, 2.41, 38.08], [-9.9, -3.25, 38.09], [-9.05, -1.72, 37.26], [-1.02, 0.85, 37.25], [-10.49, -0.71, 36.88], [-2.49, -0.11, 36.88], [-0.56, 1.53, 35.52], [-8.6, -2.37, 35.53], [-9.38, 4.79, 34.17], [-1.33, 4.18, 34.17], [-0.13, 0.87, 33.79], [-2.81, 3.22, 33.79], [-1.95, 1.66, 32.97], [-9.98, -2.51, 32.96], [-0.24, -0.05, 31.84], [-2.92, 4.12, 31.86], [-2.07, 0.77, 31.07], [-10.1, -1.61, 31.06], [-8.9, -3.19, 30.64], [-0.88, 2.35, 30.65], [-9.66, -0.94, 29.29], [-1.63, 0.13, 29.28], [-2.65, 2.22, 27.38], [-10.67, -3.07, 27.38], [-9.51, -1.51, 27.53], [-1.5, 0.69, 27.51], [-0.35, 4.31, 26.69], [-8.35, 4.74, 26.66], [-3.5, 4.66, 44.35], [-6.17, -0.62, 44.35], [-4.97, 5.61, 43.54], [-7.64, -1.53, 43.55], [-6.55, 6.74, 43.62], [-3.86, 7.14, 43.62], [-7.54, -0.98, 41.75], [-4.87, 5.05, 41.74], [-5.6, 7.27, 40.4], [-2.92, 6.63, 40.39], [-7.07, -1.61, 40.0], [-4.4, 5.68, 40.0], [-3.56, -0.8, 39.19], [-6.23, 4.87, 39.19], [-7.22, -2.51, 38.08], [-4.55, 6.58, 38.09], [-3.69, 8.12, 37.26], [-6.37, 5.77, 37.25], [-5.14, -0.71, 36.88], [-7.84, 4.81, 36.88], [-5.91, 6.45, 35.52], [-3.25, 7.46, 35.53], [-4.03, 4.79, 34.17], [-6.68, -0.74, 34.17], [-5.48, 5.79, 33.79], [-8.16, -1.69, 33.79], [-7.31, -3.26, 32.97], [-4.63, 7.33, 32.96], [-5.6, 4.87, 31.86], [-8.27, -0.8, 31.85], [-7.43, 5.69, 31.08], [-4.74, -1.61, 31.04], [-3.55, 6.65, 30.64], [-6.23, -2.57, 30.65], [-4.32, -0.98, 29.25], [-6.96, 5.01, 29.31], [-7.99, -2.69, 27.53], [-5.33, 6.78, 27.33], [-4.16, -1.53, 27.48], [-6.85, 5.59, 27.55], [-5.7, -0.58, 26.63], [-3.01, 4.73, 26.71], [-8.85, -0.26, 44.35], [-0.82, 9.22, 44.35], [-10.32, 0.69, 43.54], [-2.28, 8.31, 43.55], [-1.2, 6.74, 43.62], [-9.22, 2.22, 43.62], [-2.19, -0.98, 41.75], [-10.22, 0.13, 41.74], [-0.25, 7.27, 40.4], [-8.27, 1.71, 40.39], [-1.72, 8.23, 40.0], [-9.75, 0.76, 40.0], [-8.91, 4.12, 39.19], [-0.88, 4.87, 39.19], [-1.87, 7.33, 38.08], [-9.9, 1.66, 38.09], [-9.05, 3.2, 37.26], [-1.02, 5.77, 37.25], [-10.49, 4.21, 36.88], [-2.49, 4.81, 36.88], [-0.56, 6.45, 35.52], [-8.6, 2.55, 35.53], [-9.38, -0.13, 34.17], [-1.33, 9.1, 34.17], [-0.13, 5.79, 33.79], [-2.81, 8.14, 33.79], [-1.95, 6.58, 32.97], [-9.98, 2.41, 32.96], [-0.25, 4.87, 31.86], [-2.92, -0.8, 31.85], [-2.08, 5.69, 31.08], [-10.1, 3.31, 31.05], [-8.9, 1.73, 30.65], [-0.87, 7.27, 30.65], [-9.64, 3.94, 29.26], [-1.61, 5.01, 29.32], [-2.64, 7.15, 27.46], [-10.66, 1.85, 27.44], [-9.52, 3.41, 27.48], [-1.47, 5.59, 27.56], [-0.34, 9.22, 26.66], [-8.38, -0.24, 26.69], [-3.5, -0.26, 44.35], [-6.17, 4.3, 44.35], [-4.97, 0.69, 43.54], [-7.64, 3.39, 43.55], [-6.55, 1.82, 43.62], [-3.86, 2.22, 43.62], [-7.54, 3.94, 41.75], [-4.87, 0.13, 41.74], [-5.6, 2.36, 40.4], [-2.92, 1.71, 40.39], [-7.07, 3.31, 40.0], [-4.4, 0.76, 40.0], [-3.56, 4.12, 39.19], [-6.23, -0.05, 39.19], [-7.22, 2.41, 38.08], [-4.55, 1.66, 38.09], [-3.69, 3.2, 37.26], [-6.37, 0.85, 37.25], [-5.14, 4.21, 36.88], [-7.84, -0.11, 36.88], [-5.91, 1.53, 35.52], [-3.25, 2.55, 35.53], [-4.03, -0.13, 34.17], [-6.68, 4.18, 34.17], [-5.48, 0.87, 33.79], [-8.16, 3.22, 33.79], [-7.31, 1.66, 32.97], [-4.63, 2.41, 32.96], [-5.59, -0.05, 31.85], [-8.28, 4.12, 31.85], [-7.42, 0.77, 31.07], [-4.75, 3.31, 31.06], [-3.55, 1.73, 30.65], [-6.23, 2.35, 30.65], [-4.28, 3.98, 29.3], [-6.98, 0.12, 29.29], [-7.99, 2.23, 27.31], [-5.3, 1.85, 27.5], [-4.16, 3.43, 27.53], [-6.82, 0.69, 27.53], [-5.69, 4.28, 26.7], [-3.01, -0.23, 26.64]], "largest_force_eV_per_A": 0.053}, "notes_on_the_results": {"warnings": ["The slab of Nb₂O₅ carries a field, by which its levels are put 0.29 eV lower at the interface than in its middle. The values are less sure for that.", "Alone, the slab of Nb₂O₅ has states deep in its gap, as a face that isn't fully reconstructed does. Its bare levels, the dipole and the work may therefore be far from a real surface's, and so may the line-up where the crystals hardly bond.", "In r²SCAN's narrower gaps the two crystals' bands overlap, so charge that passes between them may make the offsets too small."]}, "run_times": ["structure search with the learned potential PET-MAD and D3 (248 atoms): 470 s on 16 vCPUs (AMD EPYC).", "r²SCAN+rVV10 potentials and edges of a bulk crystal in our DFT code, 2 runs (4 to 14 atoms): 8 to 12 s each on 16 vCPUs (AMD EPYC, Intel Xeon).", "HSE06 band edges of a bulk crystal in our DFT code, 2 runs (4 to 14 atoms): 8 to 19 s each on 16 vCPUs (AMD EPYC, Intel Xeon).", "r²SCAN+rVV10 relaxation of a slab in our DFT code, 3 runs (80 to 248 atoms): 147 to 1,356 s each on 16 vCPUs (Intel Xeon).", "r²SCAN+rVV10 single point of a slab in our DFT code, 3 runs (80 to 248 atoms): 63 to 572 s each on 16 vCPUs (Intel Xeon)."]}